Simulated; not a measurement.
{"material": "amorphous Al₆₃Si₂₈Y₉ oxide", "family": "silicate, aluminate and oxynitride glasses", "design": {"Al": 63, "Mg": 0, "Sr": 0, "La": 0, "Y": 9, "Sc": 0, "Ta": 0, "Ti": 0, "nitrogen": 0}, "nominal_atomic_percent": {"Al": 23.86, "Si": 10.61, "Y": 3.41, "O": 62.12}, "method": "One small cell of this glass, which a learned potential quenched from the melt. r²SCAN in the DFT code relaxed the atoms without spin, in a cell whose volume the potential had set, and HSE06 was run on the result. A gap lies between a cell's highest filled and lowest empty levels at Γ, so tail and defect states count. The formation energy is from the elements' crystals and O₂ and N₂ molecules, with no correction. The quench is many orders of magnitude faster than any real melt's, and the glass has no hydrogen or pores, so a deposited film may be denser or lighter. This composition may crystallise or unmix when it is really melted.", "check_against_measurements": "None of these values has been checked against measurements.", "atoms_in_the_cell": {"Al": 19, "O": 49, "Si": 8, "Y": 3}, "shows_crystalline_order": false, "formation_energy_ev_per_atom": -3.135, "r2scan_gap_ev": 4.667, "hse06_gap_ev": 5.742, "relaxation": {"converged": true, "steps": 5, "energy_change_ev": -0.058, "largest_force_left_ev_per_angstrom": 0.065}, "structure_from_the_learned_potential": {"cubic_cell_side_angstrom": 9.98, "positions_angstrom": {"Al": [[2.081, 3.758, 4.579], [0.089, 1.495, 7.981], [0.822, 1.045, 0.981], [8.883, 5.627, 1.254], [5.33, 7.478, 5.666], [2.941, 3.704, 1.605], [0.4, 1.182, 4.663], [1.928, 9.435, 6.473], [4.888, 3.139, 9.459], [8.016, 9.97, 1.871], [9.891, 3.179, 2.048], [4.939, 9.11, 1.677], [9.173, 3.99, 8.643], [9.522, 5.288, 4.359], [2.084, 6.398, 6.171], [1.605, 6.739, 0.857], [5.511, 1.978, 2.564], [5.35, 6.436, 9.795], [9.429, 8.613, 9.742]], "O": [[5.978, 6.861, 4.112], [4.55, 1.38, 3.861], [8.534, 5.361, 7.806], [9.872, 6.778, 0.352], [6.849, 2.793, 3.338], [0.341, 9.472, 4.048], [1.452, 2.758, 1.196], [5.936, 1.912, 8.61], [4.495, 7.561, 8.604], [2.673, 5.401, 1.115], [4.989, 7.322, 1.337], [9.029, 4.071, 0.41], [9.764, 4.865, 2.638], [6.951, 6.993, 9.262], [7.428, 0.289, 7.158], [7.843, 9.397, 0.167], [6.843, 7.372, 6.708], [9.198, 1.52, 1.814], [4.493, 2.787, 1.256], [1.927, 0.162, 2.007], [3.209, 4.211, 3.319], [2.099, 8.03, 9.805], [1.218, 5.336, 4.96], [3.722, 6.69, 5.457], [1.169, 7.89, 6.255], [6.18, 0.454, 1.851], [2.13, 5.372, 7.597], [5.073, 9.216, 5.588], [2.921, 9.593, 7.858], [8.658, 6.829, 4.493], [8.606, 1.337, 4.797], [4.1, 8.87, 3.204], [2.629, 0.175, 5.068], [2.502, 3.178, 6.154], [9.743, 9.02, 1.572], [7.653, 8.821, 3.29], [6.688, 2.621, 6.062], [5.433, 4.762, 9.561], [0.337, 0.415, 9.342], [8.492, 2.418, 8.044], [4.337, 9.607, 0.077], [0.486, 0.632, 6.485], [8.923, 8.059, 8.032], [3.315, 3.157, 8.712], [0.768, 3.176, 8.145], [0.883, 2.652, 3.845], [1.688, 7.479, 2.543], [7.568, 6.365, 2.075], [8.573, 3.997, 4.96]], "Si": [[7.844, 6.797, 7.927], [7.051, 1.854, 7.42], [4.117, 9.953, 4.466], [7.429, 7.211, 3.423], [3.363, 8.675, 9.083], [2.291, 3.765, 7.65], [7.669, 2.697, 4.723], [1.022, 8.976, 2.649]], "Y": [[8.766, 8.892, 5.737], [6.28, 9.251, 8.71], [3.796, 6.48, 3.109]]}}, "structure_relaxed_by_dft": {"cubic_cell_side_angstrom": 9.98, "positions_angstrom": {"Al": [[2.092, 3.746, 4.585], [0.086, 1.509, 7.984], [0.818, 1.04, 0.989], [8.865, 5.615, 1.254], [5.315, 7.482, 5.67], [2.94, 3.702, 1.605], [0.439, 1.176, 4.663], [1.943, 9.437, 6.468], [4.891, 3.14, 9.458], [8.015, 9.967, 1.862], [9.885, 3.169, 2.063], [4.921, 9.11, 1.681], [9.153, 4.001, 8.635], [9.529, 5.278, 4.371], [2.073, 6.4, 6.168], [1.609, 6.721, 0.849], [5.525, 1.981, 2.568], [5.34, 6.426, 9.787], [9.446, 8.595, 9.749]], "O": [[5.977, 6.874, 4.115], [4.578, 1.39, 3.88], [8.517, 5.372, 7.798], [9.873, 6.755, 0.354], [6.883, 2.79, 3.327], [0.349, 9.465, 4.041], [1.442, 2.756, 1.201], [5.937, 1.91, 8.6], [4.477, 7.545, 8.607], [2.708, 5.403, 1.095], [4.989, 7.327, 1.335], [9.0, 4.069, 0.401], [9.741, 4.852, 2.64], [6.937, 7.015, 9.253], [7.422, 0.28, 7.16], [7.85, 9.375, 0.164], [6.846, 7.395, 6.702], [9.202, 1.511, 1.815], [4.502, 2.789, 1.26], [1.933, 0.175, 2.02], [3.201, 4.207, 3.314], [2.075, 8.032, 9.799], [1.222, 5.323, 4.967], [3.707, 6.704, 5.45], [1.164, 7.901, 6.248], [6.178, 0.455, 1.839], [2.145, 5.386, 7.599], [5.04, 9.216, 5.607], [2.94, 9.579, 7.85], [8.662, 6.831, 4.489], [8.626, 1.332, 4.805], [4.102, 8.873, 3.216], [2.619, 0.206, 5.06], [2.502, 3.175, 6.167], [9.751, 9.019, 1.566], [7.648, 8.829, 3.302], [6.665, 2.594, 6.045], [5.467, 4.751, 9.563], [0.343, 0.424, 9.343], [8.483, 2.423, 8.025], [4.327, 9.6, 0.073], [0.501, 0.634, 6.494], [8.927, 8.054, 8.028], [3.309, 3.176, 8.735], [0.763, 3.19, 8.16], [0.889, 2.652, 3.844], [1.696, 7.476, 2.535], [7.568, 6.381, 2.071], [8.582, 3.988, 4.989]], "Si": [[7.833, 6.812, 7.925], [7.043, 1.844, 7.41], [4.119, 9.966, 4.473], [7.427, 7.215, 3.425], [3.358, 8.661, 9.084], [2.297, 3.779, 7.655], [7.672, 2.69, 4.734], [1.03, 8.971, 2.636]], "Y": [[8.76, 8.907, 5.711], [6.258, 9.264, 8.722], [3.808, 6.473, 3.105]]}}, "run_times": ["a learned potential's quench at 7 K/ps in LAMMPS, 4 melts to a run, 4 runs (399 to 401 atoms): 4,244 to 5,227 s each on 4 vCPUs (AMD EPYC).", "a learned potential's quench of 6 small cells in LAMMPS (79 atoms): 235 s on 4 vCPUs (AMD EPYC).", "r²SCAN relaxation, 6 runs (79 to 82 atoms): 13 to 37 s each on 16 vCPUs (AMD EPYC, Intel Xeon).", "r²SCAN single point, 6 runs (79 to 82 atoms): 8 to 15 s each on 16 vCPUs (AMD EPYC, Intel Xeon).", "HSE06 single point, 6 runs (79 to 82 atoms): 13 to 24 s each on 16 vCPUs (AMD EPYC, Intel Xeon)."]}